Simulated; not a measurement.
{"material": "P6/mmm ScB₂(10-11) on Fm-3m RbI(110)", "family": "metals on semiconductors and insulators", "design": {"substrate": "RbI", "film": "ScB2", "fit": 1}, "method": "One abrupt interface between two stoichiometric slabs in vacuum, at 0 K, with the film strained to the substrate. Indices are on the axes of each space group's standard setting. Each crystal was relaxed beforehand in r²SCAN+rVV10 in VASP. The learned potential PET-MAD ranked its faces and endings, and with D3 chose the arrangement, and but for magnetic metals and some other magnets set the film's thinning and inner displacements and each slab's far face, which DFT holds as they are. r²SCAN+rVV10 in our DFT code (PAW, 480 eV, dipole correction) relaxed up to 6 Å on each side of the interface, and the same atoms of each slab alone, for up to three pairs of endings. The values are those of the pair with the highest work of separation less the cost of its two cuts, which is the potential's less what the bare slabs gain in DFT. Band edges are those of the unstrained bulk crystals in HSE06, plus any spin–orbit shift from r²SCAN in VASP, lined up by the atoms' potentials in each slab's middle, and followed to the interface along any field there.", "check_against_measurements": {"summary": "The barriers were compared with published measurements on 249 pairs, whatever face was measured and with a pair's two barriers related by its measured gap, and were 0.45 eV off for electrons and 0.53 for holes (root mean square), with the largest misses on wide gaps. Their differences between two substrates under one metal beat predicting none, though for electrons only narrowly without the gaps of over 5 eV, but those between two metals on one substrate didn't: they were 0.44 eV off against 0.38, though 70% of those measured at 0.2 eV or more had the right sign. The works were compared with those of 62 pairs, mostly from liquid drops on ceramics or glass and then raised by 28% (the median by which the solid metals' calculated surface energies exceed their liquids' measured surface tensions), and were 0.76 J/m² too high on average, most of all on nitrides, SiC and diamond, and their differences were worse than predicting none (1.04 against 0.54 J/m²). The dipole is unchecked. Where two metals' barriers were calculated to differ by 0.65 eV or more, the measured difference was typically a third of that, so a ranking of metals is the calculation's, and may not hold in real contacts. The 25 electron barriers that were calculated at 0.6 eV or less, with 1.5 eV or more for holes, were 0.5 eV too low on average. About a fifth of the library was added after this comparison: most of its magnets, ordered alloys and semimetals, every crystal of over 24 atoms, and those with Pr, Nd or a noble gas. Eleven electron barriers with those metals, seven of them Cr's, were then 0.77 eV off, or 0.43 without Cr on BN, which was 2.2 eV too low. Three more were stopped unfinished.", "properties": {"electron barrier": {"bar": "missed, with an error in a change of substrate of 0.63 eV, against a bar of 0.40 and 1.31 for predicting no change", "least_change_taken_as_resolved": "0.65 eV"}, "hole barrier": {"bar": "missed, with an error in a change of substrate of 0.80 eV, against a bar of 0.40 and 1.71 for predicting no change", "least_change_taken_as_resolved": "0.8 eV"}}, "failed": {"a barrier's change between two metals on one substrate": "an error of 0.44 eV, against a bar of 0.40 and 0.38 for predicting no change", "work of separation": "an error in a change of 1.04 J/m², against a bar of 0.45 and 0.54 for predicting no change"}}, "known_limit": "Against measurements of liquid metals on crystals with a gap, this method's works of separation did worse than predicting no change. They are those of ideal, clean faces, and can be many times the measured ones, above all on diamond, SiC and nitrides. Our DFT code often warns that a k-mesh, which is shifted off Γ, lacks the crystal's symmetry. For 107 bulk crystals with that warning, the HSE06 gaps were within 0.1 eV of VASP's. Its effect on the slabs is untested.", "warnings": ["Nothing tests how far the two crystals would react in time, or whether this interface could be grown. Other faces, endings or oxygen contents can give very different values."], "caution": "Some of these results are doubtful; see the notes after them.", "substrate": {"formula": "RbI", "space_group": "Fm-3m", "lattice_lengths_A": [7.315, 7.315, 7.315], "face": "(110)", "cells_in_the_ending": 1, "outer_planes_before_relaxing": "RbI, RbI at 2.6 Å", "on_the_relaxed_bare_face": "each element's outermost atom lies at a depth of 0.0 Å for I and 0.1 Å for Rb", "hse06_gap_eV": 4.61, "r2scan_rvv10_gap_without_spin_orbit_coupling_eV": 4.42, "spin_orbit_coupling_included": true, "bare_ionisation_energy_eV": 5.93, "bare_electron_affinity_eV": 1.32}, "film": {"formula": "ScB2", "space_group": "P6/mmm", "lattice_lengths_A": [3.143, 3.143, 3.53], "face": "(10-11)", "cells_in_the_ending": 1, "outer_planes_before_relaxing": "B, Sc at 0.4 Å, B at 0.7 Å, B at 2.2 Å", "on_the_relaxed_bare_face": "each element's outermost atom lies at a depth of 0.0 Å for B and 0.1 Å for Sc", "note": "The lattice lengths are the unstrained crystal's, and the bare levels the strained film's.", "bare_work_function_eV": 3.84}, "fit": "8 cells of ScB₂(10-11) on 3 of RbI(110), with [10-1-2] along [1-1-2], in 113.5 Å² and 186 atoms; the film is strained by +0.8% and +0.5% in the plane and +0.0% along its normal", "values": {"electron_barrier_eV": 1.2, "hole_barrier_eV": 3.4, "work_of_separation_J_per_m2": 0.4, "shortest_distance_across_A": 2.95, "interface_dipole_eV": 1.31}, "standard_errors": {}, "definitions": {"electron_barrier_eV": "The substrate's conduction edge less the Fermi level.", "hole_barrier_eV": "The Fermi level less the substrate's valence edge.", "work_of_separation_J_per_m2": "The energy to part the interface into two relaxed slabs, with the film still strained.", "shortest_distance_across_A": "The shortest distance between an atom of the substrate and one of the film.", "interface_dipole_eV": "How far joining raises the film's levels against the substrate's, from where a common vacuum level puts them."}, "search": ["the learned potential PET-MAD, with D3's dispersion, relaxed 32 placings, and has a work of separation of 0.57 J/m² for this one", "RbI ends, before relaxing and in one cell of its face, in RbI, RbI at 2.6 Å", "ScB₂ ends, before relaxing and in one cell of its face, in B, Sc at 0.4 Å, B at 0.7 Å, B at 2.2 Å"], "other_endings": [], "bonding": "shortest distance across 2.95 Å (B–I, the film's atom first); contacts within 1.17 times their covalent radii and 0.7 Å of both atoms' shortest: Sc–I 4.4 per nm² at 3.10–3.36 Å, B–Rb 2.6 per nm² at 3.18–3.51 Å, Sc–Rb 2.6 per nm² at 3.68–3.99 Å", "structure": {"cell_A": [[5.173, 7.315, 0.0], [-10.345, 7.315, 0.0], [0.0, 0.0, 43.2]], "symbols": "Rb I Rb I Rb I Rb I Rb I Rb I Rb I Rb I Rb I Rb I Rb I Rb I Rb I Rb I Rb I Rb I Rb I Rb I Rb I Rb I Rb I B Sc B B Sc B B Sc B B Sc B B Sc B B Sc B B Sc B B Sc B B Sc B B Sc B B Sc B B Sc B B Sc B B Sc B B Sc B B Sc B B Sc B B Sc B B Sc B B Sc B B Sc B B Sc B B Sc B B Sc B B Sc B B Sc B B Sc B B Sc B B Sc B B Sc B B Sc B B Sc B B Sc B B Sc B B Sc B B Sc B B Sc B B Sc B B Sc B B Sc B B Sc B B Sc B B Sc B B Sc B B Sc B B Sc B B Sc B B Sc B", "substrate_atoms": 42, "positions_from_the_learned_potential_A": [[-5.17, 7.32, 6.96], [-5.17, 10.98, 6.89], [-2.58, 10.98, 9.41], [-2.59, 7.32, 9.4], [-5.17, 7.32, 12.03], [-0.0, 10.97, 12.03], [-2.59, 10.97, 14.62], [-2.59, 7.32, 14.62], [-5.17, 7.32, 17.2], [-5.17, 10.97, 17.2], [-2.53, 10.96, 19.79], [-2.56, 7.33, 19.82], [-5.33, 7.32, 22.22], [-5.14, 10.69, 22.29], [-10.34, 7.32, 6.96], [0.0, 3.66, 6.89], [-7.76, 10.98, 9.41], [-7.76, 7.32, 9.4], [0.0, 0.0, 12.03], [-5.17, 10.97, 12.03], [2.59, 3.66, 14.62], [-7.76, 7.32, 14.62], [0.0, 0.0, 17.2], [0.0, 3.66, 17.2], [-7.72, 10.95, 19.72], [-7.89, 7.3, 19.77], [-5.31, 14.15, 22.23], [0.92, 4.38, 23.03], [0.0, 7.32, 6.96], [-5.17, 3.66, 6.89], [-2.58, 3.66, 9.41], [2.58, 7.32, 9.4], [0.0, 7.32, 12.03], [-0.0, 3.66, 12.03], [-2.59, 3.66, 14.62], [2.59, 7.32, 14.62], [0.0, 7.32, 17.2], [-0.0, 10.97, 17.2], [-2.56, 3.73, 19.77], [2.54, 7.38, 19.79], [0.0, 7.79, 22.31], [-5.02, 3.92, 22.59], [-2.17, 5.46, 36.31], [-4.57, 4.81, 36.21], [-3.13, 6.84, 35.86], [-2.46, 7.8, 34.39], [-2.31, 5.27, 33.97], [-4.74, 4.58, 33.68], [-4.11, 5.47, 32.23], [-2.65, 7.53, 31.87], [-2.5, 5.0, 31.52], [-1.86, 5.91, 30.08], [-4.29, 5.22, 29.72], [-2.83, 7.28, 29.38], [-3.49, 3.6, 27.92], [-2.04, 5.65, 27.63], [-4.48, 4.95, 27.2], [-3.81, 5.9, 25.76], [-3.66, 3.36, 25.34], [-2.18, 5.45, 25.26], [-4.75, 7.29, 36.31], [-7.16, 6.64, 36.21], [-5.72, 8.67, 35.86], [-5.04, 9.63, 34.39], [-4.9, 7.1, 33.97], [-7.33, 6.4, 33.68], [-6.69, 7.3, 32.23], [-5.24, 9.36, 31.87], [-5.08, 6.83, 31.52], [-4.44, 7.74, 30.08], [-6.87, 7.05, 29.72], [-5.42, 9.11, 29.37], [-6.07, 5.43, 27.92], [-4.63, 7.49, 27.63], [-7.05, 6.78, 27.22], [-6.39, 7.72, 25.71], [-6.24, 5.19, 25.38], [-4.77, 7.27, 25.27], [-0.87, 10.04, 36.31], [-3.28, 9.39, 36.21], [-1.84, 11.41, 35.86], [-6.34, 5.06, 34.39], [-1.02, 9.84, 33.97], [-3.45, 9.15, 33.68], [-2.82, 10.04, 32.23], [-6.53, 4.79, 31.87], [-1.2, 9.58, 31.52], [-0.56, 10.48, 30.08], [-3.0, 9.79, 29.72], [-1.53, 11.85, 29.38], [-2.2, 8.17, 27.93], [-0.74, 10.24, 27.64], [-3.19, 9.52, 27.21], [-2.52, 10.46, 25.73], [-2.4, 7.91, 25.43], [-0.96, 9.92, 25.33], [-7.34, 9.12, 36.31], [0.6, 1.16, 36.21], [2.04, 3.18, 35.86], [2.72, 4.14, 34.39], [-7.48, 8.92, 33.97], [0.43, 0.92, 33.68], [1.06, 1.81, 32.23], [2.52, 3.87, 31.87], [-7.67, 8.66, 31.52], [-7.03, 9.57, 30.08], [0.88, 1.57, 29.73], [2.34, 3.62, 29.37], [-8.66, 7.26, 27.94], [-7.2, 9.31, 27.62], [0.7, 1.3, 27.22], [1.36, 2.2, 25.73], [-8.82, 7.0, 25.46], [-7.39, 9.06, 25.26], [-3.46, 11.86, 36.31], [-5.86, 11.21, 36.21], [-4.43, 13.24, 35.86], [-8.92, 6.89, 34.39], [-3.6, 11.67, 33.97], [-6.03, 10.98, 33.68], [-5.4, 11.87, 32.23], [-9.12, 6.62, 31.87], [-3.79, 11.4, 31.52], [-3.15, 12.31, 30.08], [-5.58, 11.62, 29.72], [-4.12, 13.68, 29.38], [-4.78, 10.01, 27.92], [-3.33, 12.06, 27.64], [-5.76, 11.35, 27.2], [-5.08, 12.31, 25.77], [-4.96, 9.78, 25.3], [-3.46, 11.87, 25.28], [0.42, 3.64, 36.31], [-1.98, 2.99, 36.21], [-0.55, 5.01, 35.86], [0.13, 5.97, 34.39], [0.27, 3.44, 33.97], [-2.15, 2.75, 33.68], [-1.52, 3.64, 32.23], [-0.07, 5.7, 31.87], [0.09, 3.17, 31.52], [0.73, 4.08, 30.08], [-1.7, 3.39, 29.72], [-0.24, 5.45, 29.37], [-0.91, 1.77, 27.93], [0.56, 3.84, 27.6], [-1.89, 3.13, 27.21], [-1.25, 4.05, 25.75], [-1.11, 1.5, 25.43], [0.33, 3.52, 25.24], [4.3, 6.38, 36.31], [1.9, 5.73, 36.21], [3.33, 7.76, 35.86], [-1.16, 1.4, 34.39], [4.15, 6.18, 33.97], [1.73, 5.49, 33.68], [2.36, 6.38, 32.23], [-1.36, 1.13, 31.87], [3.97, 5.92, 31.52], [4.61, 6.83, 30.08], [2.18, 6.13, 29.72], [3.64, 8.19, 29.38], [2.98, 4.51, 27.92], [4.43, 6.57, 27.64], [2.0, 5.86, 27.2], [2.66, 6.8, 25.74], [2.86, 4.28, 25.39], [4.29, 6.36, 25.27], [1.71, 8.21, 36.31], [-0.69, 7.56, 36.21], [0.75, 9.58, 35.86], [-3.75, 3.23, 34.39], [1.57, 8.01, 33.97], [-0.86, 7.32, 33.68], [-0.23, 8.21, 32.23], [-3.95, 2.96, 31.87], [1.38, 7.75, 31.52], [2.02, 8.66, 30.08], [-0.41, 7.96, 29.73], [1.05, 10.02, 29.37], [0.39, 6.34, 27.93], [1.84, 8.4, 27.62], [-0.6, 7.69, 27.23], [0.05, 8.61, 25.71], [0.2, 6.12, 25.45], [1.68, 8.17, 25.24]], "relaxed_positions_A": [[-5.17, 7.32, 6.96], [-5.17, 10.98, 6.89], [-2.58, 10.98, 9.41], [-2.59, 7.32, 9.4], [-5.17, 7.32, 12.03], [0.0, 10.97, 12.03], [-2.59, 10.97, 14.62], [-2.59, 7.32, 14.62], [-5.17, 7.32, 17.2], [-5.17, 10.97, 17.2], [-2.49, 11.0, 19.82], [-2.58, 7.37, 19.75], [-5.36, 7.33, 22.19], [-5.05, 10.66, 22.23], [-10.34, 7.32, 6.96], [0.0, 3.66, 6.89], [-7.76, 10.98, 9.41], [-7.76, 7.32, 9.4], [0.0, 0.0, 12.03], [-5.17, 10.97, 12.03], [2.59, 3.66, 14.62], [-7.76, 7.32, 14.62], [0.0, 0.0, 17.2], [0.0, 3.66, 17.2], [-7.69, 10.96, 19.73], [-7.91, 7.32, 19.74], [-5.5, 14.07, 22.16], [1.16, 4.65, 22.79], [0.0, 7.32, 6.96], [-5.17, 3.66, 6.89], [-2.58, 3.66, 9.41], [2.58, 7.32, 9.4], [0.0, 7.32, 12.03], [0.0, 3.66, 12.03], [-2.59, 3.66, 14.62], [2.59, 7.32, 14.62], [0.0, 7.32, 17.2], [0.0, 10.97, 17.2], [-2.45, 3.79, 19.9], [2.54, 7.49, 19.63], [-0.01, 7.89, 22.23], [-4.98, 3.99, 22.52], [-2.18, 5.44, 36.34], [-4.58, 4.79, 36.24], [-3.14, 6.82, 35.89], [-2.47, 7.78, 34.41], [-2.32, 5.24, 33.99], [-4.75, 4.55, 33.71], [-4.12, 5.44, 32.25], [-2.66, 7.51, 31.9], [-2.51, 4.98, 31.54], [-1.87, 5.89, 30.11], [-4.29, 5.2, 29.73], [-2.84, 7.25, 29.39], [-3.5, 3.58, 27.94], [-2.04, 5.64, 27.64], [-4.48, 4.93, 27.22], [-3.8, 5.9, 25.82], [-3.68, 3.34, 25.35], [-2.18, 5.45, 25.3], [-4.76, 7.27, 36.34], [-7.17, 6.62, 36.24], [-5.73, 8.65, 35.89], [-5.05, 9.61, 34.41], [-4.91, 7.07, 33.99], [-7.34, 6.38, 33.71], [-6.71, 7.27, 32.25], [-5.25, 9.34, 31.9], [-5.1, 6.81, 31.54], [-4.45, 7.72, 30.11], [-6.87, 7.03, 29.73], [-5.43, 9.08, 29.39], [-6.08, 5.41, 27.94], [-4.63, 7.48, 27.64], [-7.07, 6.76, 27.24], [-6.39, 7.71, 25.78], [-6.25, 5.16, 25.39], [-4.76, 7.28, 25.31], [-0.88, 10.01, 36.34], [-3.29, 9.36, 36.24], [-1.85, 11.39, 35.89], [-6.35, 5.03, 34.41], [-1.03, 9.82, 33.99], [-3.46, 9.12, 33.71], [-2.83, 10.02, 32.25], [-6.54, 4.76, 31.9], [-1.22, 9.55, 31.54], [-0.57, 10.46, 30.11], [-3.0, 9.77, 29.73], [-1.55, 11.82, 29.39], [-2.2, 8.16, 27.95], [-0.74, 10.23, 27.64], [-3.2, 9.5, 27.23], [-2.52, 10.46, 25.79], [-2.39, 7.9, 25.43], [-0.95, 9.93, 25.36], [-7.35, 9.1, 36.34], [0.59, 1.13, 36.24], [2.03, 3.16, 35.89], [2.7, 4.12, 34.41], [-7.5, 8.9, 33.99], [0.42, 0.89, 33.71], [1.05, 1.79, 32.25], [2.51, 3.85, 31.9], [-7.68, 8.64, 31.54], [-7.04, 9.55, 30.11], [0.88, 1.54, 29.74], [2.33, 3.59, 29.39], [-8.66, 7.25, 27.96], [-7.21, 9.31, 27.63], [0.68, 1.28, 27.25], [1.36, 2.2, 25.79], [-8.83, 7.0, 25.45], [-7.37, 9.08, 25.31], [-3.47, 11.84, 36.34], [-5.87, 11.19, 36.24], [-4.44, 13.22, 35.89], [-8.93, 6.86, 34.41], [-3.62, 11.64, 33.99], [-6.04, 10.95, 33.71], [-5.41, 11.84, 32.25], [-9.13, 6.59, 31.9], [-3.8, 11.38, 31.54], [-3.16, 12.29, 30.11], [-5.59, 11.6, 29.73], [-4.13, 13.66, 29.39], [-4.79, 9.99, 27.94], [-3.33, 12.04, 27.65], [-5.77, 11.33, 27.23], [-5.09, 12.31, 25.82], [-4.96, 9.76, 25.32], [-3.46, 11.87, 25.31], [0.41, 3.61, 36.34], [-2.0, 2.96, 36.24], [-0.56, 4.99, 35.89], [0.12, 5.95, 34.41], [0.26, 3.41, 33.99], [-2.16, 2.72, 33.71], [-1.53, 3.61, 32.25], [-0.08, 5.68, 31.9], [0.08, 3.15, 31.54], [0.72, 4.06, 30.11], [-1.71, 3.37, 29.73], [-0.26, 5.42, 29.39], [-0.91, 1.76, 27.96], [0.56, 3.83, 27.65], [-1.89, 3.1, 27.23], [-1.25, 4.05, 25.79], [-1.1, 1.49, 25.43], [0.33, 3.51, 25.37], [4.29, 6.35, 36.34], [1.88, 5.7, 36.24], [3.32, 7.73, 35.89], [-1.17, 1.38, 34.41], [4.14, 6.16, 33.99], [1.72, 5.47, 33.71], [2.35, 6.36, 32.25], [-1.37, 1.11, 31.9], [3.96, 5.89, 31.54], [4.6, 6.8, 30.11], [2.17, 6.11, 29.73], [3.62, 8.17, 29.39], [2.97, 4.49, 27.94], [4.43, 6.55, 27.65], [1.98, 5.84, 27.23], [2.67, 6.81, 25.82], [2.81, 4.27, 25.38], [4.3, 6.37, 25.32], [1.7, 8.18, 36.34], [-0.7, 7.53, 36.24], [0.74, 9.56, 35.89], [-3.76, 3.2, 34.41], [1.56, 7.99, 33.99], [-0.87, 7.29, 33.71], [-0.24, 8.19, 32.25], [-3.96, 2.94, 31.9], [1.37, 7.72, 31.54], [2.01, 8.63, 30.11], [-0.41, 7.95, 29.73], [1.04, 9.99, 29.39], [0.38, 6.32, 27.95], [1.83, 8.39, 27.63], [-0.61, 7.67, 27.24], [0.06, 8.6, 25.76], [0.22, 6.08, 25.42], [1.7, 8.18, 25.28]], "largest_force_eV_per_A": 0.035}, "notes_on_the_results": {"warnings": ["The joined cell has rearranged, moving an atom of I in RbI by 1.6 Å, and another search could end elsewhere."]}, "run_times": ["structure search with the learned potential PET-MAD and D3 (186 atoms): 303 s on 16 vCPUs (AMD EPYC).", "r²SCAN+rVV10 potentials and edges of a bulk crystal in our DFT code (2 atoms): 3 s on 16 vCPUs (AMD EPYC).", "HSE06 band edges of a bulk crystal in our DFT code (2 atoms): 5 s on 16 vCPUs (AMD EPYC).", "r²SCAN+rVV10 relaxation of a slab in our DFT code, 3 runs (42 to 186 atoms): 44 to 402 s each on 16 vCPUs (AMD EPYC, Intel Xeon).", "r²SCAN+rVV10 single point of a slab in our DFT code (186 atoms): 468 s on 60 vCPUs (Intel Xeon).", "r²SCAN+rVV10 single point of a slab in our DFT code, 2 runs (42 to 144 atoms): 57 to 97 s each on 16 vCPUs (AMD EPYC)."]}